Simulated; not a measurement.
{"formula": "Sc2MgCo", "space_group": "P4/mmm", "property": "magnetic ground state among collinear orders", "method": {"name": "r²SCAN", "program": "dft", "known_error": "On metals of V to Ni other than oxides and halides in our tests, it told rightly whether a magnet has a net moment or is an antiferromagnet in 82 of 96, made strong magnets' net moments 14% too large on average, and gave moments to 13 of 22 that have no magnetic order. Its competing phases and elements may have used any of our builds. Put on one zero, their energies agreed within 0.13 meV per atom in nine of ten, but about one magnetic run in fifty ended in another state."}, "notes": ["The moments are spins alone, and a site's is that within a sphere whose radius is about 0.4 of its atom's shortest bond.", "The polarisation is averaged over about 0.1 eV.", "Moments that are too large can reverse the polarisation's sign, as they do in iron.", "In our tests r²SCAN made most magnetic metals' net moments too large, a few by over half. A weak moment can be several times too large, and even a large one may not be real."], "caution": "Some of these results are doubtful; see the notes after them.", "structure": {"cell": {"a": 3.195, "c": 7.747}, "sites": [["Sc", "2g", 0, 0, 0.3048], ["Mg", "1c", 0.5, 0.5, 0], ["Co", "1d", 0.5, 0.5, 0.5]], "relaxed_in": "r²SCAN", "starting_structure": "a guess, made by putting other elements into another crystal's structure, and relaxing or resizing it with learned potentials"}, "values": {"magnetic_order": "ferromagnetic", "kind_of_order_is_decided_in_this_method": true, "net_moment_μB_per_formula_unit": 1.04, "magnetisation_T": 0.15, "site_moments_μB": {"Sc": -0.13, "Mg": 0.07, "Co": 1.45}, "spin_polarisation_at_fermi_level_percent": 89, "list_of_orders": [{"order": "parallel spins", "energy_meV_per_magnetic_atom": 0}, {"order": "spins opposed in none of the Co–Co pairs at 3.20 Å, none at 4.53 Å and all at 7.71 Å", "energy_meV_per_magnetic_atom": 12.5}, {"order": "spins opposed in 1/4 of the Co–Co pairs at 3.20 Å, half at 4.53 Å and all at 7.71 Å", "energy_meV_per_magnetic_atom": 106}, {"order": "spins opposed in half of the Co–Co pairs at 3.20 Å, all at 4.53 Å and all at 7.71 Å", "energy_meV_per_magnetic_atom": 118}, {"order": "spins opposed in all of the Co–Co pairs at 3.20 Å, none at 4.53 Å and all at 7.71 Å", "energy_meV_per_magnetic_atom": 199}]}, "ground_state": {"method": "r²SCAN", "program": "dft", "energy_above_hull_meV_per_atom": 0}, "notes_on_the_results": {"notes": ["By their coarse meshes of k-points, the list's energies can be several meV off.", "This is the lowest state found from nine collinear starts. The list's distances and energies, per Co, are from rougher runs with fewer k-points, on the structure relaxed from parallel spins. With the two compared states relaxed and with the full k-points, the best other state lies 13.0 meV per Co higher. The list leaves out further states, from +130 up."]}}